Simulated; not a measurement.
{"formula": "Rb2ZrSi3O9", "space_group": "P6_3/m", "property": "effective masses", "method": {"name": "r²SCAN without spin–orbit coupling or phonons, as the bare bands' conductivity masses, averaged over each edge's carriers at 300 K", "program": "The DFT code and BoltzTraP2 26.3.1", "known_error": "We have no test on bands as narrow as its holes', whose masses depend strongly on the functional, and whose real carriers often hop as small polarons, while in our tests the electrons' masses of 12 semiconductors were 8% off HSE06's."}, "notes": ["A carrier's mass is the harmonic mean over directions.", "The distance to the next band is the least at one k-point, among the states within 0.1 eV of the edge.", "The remaining notes are on the crystal's structure and ground state.", "The gap in r²SCAN is typically 20 to 30% too narrow, by our tests."], "values": {"electron_mass_mₑ": 0.65, "electron_masses_by_direction_mₑ": {"in the ab plane": 0.7, "along c": 0.57}, "electron_density_of_states_mass_mₑ": 0.59, "effective_density_of_conduction_states_at_300_K_per_cm3": 1.1e+19, "conduction_bottom_at": "Γ", "distance_to_the_next_conduction_band_eV": 0.09, "hole_mass_mₑ": 5.4, "hole_masses_by_direction_mₑ": {"in the ab plane": 8.2, "along c": 3.2}, "hole_density_of_states_mass_mₑ": 11, "effective_density_of_valence_states_at_300_K_per_cm3": 8.8e+20, "valence_top_at": "M", "distance_to_the_next_valence_band_eV": 0.0}, "structure": {"cell": {"a": 7.065, "c": 10.265}, "sites": [["Rb", "4f", "1/3", "2/3", 0.0589], ["Zr", "2b", 0, 0, 0], ["Si", "6h", 0.3873, 0.1359, 0.25], ["O", "6h", 0.4948, 0.4035, 0.25], ["O", "12i", 0.034, 0.777, 0.6172]], "relaxed_in": "r²SCAN", "starting_structure": "a guess, made by putting other elements into another crystal's structure, and relaxing or resizing it with learned potentials"}, "ground_state": {"method": "r²SCAN", "program": "dft", "energy_above_hull_meV_per_atom": 0, "magnetic_order": "none"}, "run_times": {"this_property": ["r²SCAN single point with band energies, 5 runs (30 atoms, 48 k-points): from 14 s (bands at 24 k-points) to 80 s (bands at 320 k-points) on 16 vCPUs (Intel Xeon), summing to 3.5 min.", "r²SCAN single point with band energies (30 atoms, 48 k-points, bands at 1 k-point): 22 s on 4 vCPUs (Intel Xeon).", "BoltzTraP2, band interpolation and Boltzmann transport (30 atoms, 12 bands, 356 irreducible k-points): 4 s on 4 vCPUs (Intel Xeon).", "Together these used 59 vCPU-minutes."]}}